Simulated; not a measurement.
{"formula": "Ca4P2Te", "space_group": "I-42d", "property": "surface energy and band edges", "of": {"face": "(1 0 1)", "terminations": ["P, with CaTe at 0.78 Å beneath it as cut", "CaTe, with 2 Ca at 0.92 Å beneath it as cut"]}, "method": {"name": "r²SCAN+rVV10 on a slab", "program": "dft"}, "notes": ["The cut breaks 10.6 Ca–P (2.84 to 3.27 Å) and 10.6 Ca–Te (3.07 to 3.30 Å) bonds per nm², for the two new faces together.", "The slab's two sides differ, so its energy and stress are their means, and any pair of numbers is in the order of the terminations.", "The slab is bare and stoichiometric. A learned potential (PET-OMat) chose its cut.", "The values leave out spin–orbit coupling.", "The remaining notes are on the crystal's structure and ground state.", "The gap in r²SCAN+rVV10 is typically 20 to 30% too narrow, by our tests."], "caution": "Some of these results are doubtful; see the notes after them.", "structure": {"cell": {"a": 8.96, "c": 8.887}, "sites": [["Ca", "16e", 0.0725, 0.1725, 0.3199], ["P", "8d", 0.3721, 0.25, 0.125], ["Te", "4a", 0, 0, 0]], "relaxed_in": "r²SCAN+rVV10", "starting_structure": "a guess, made by putting other elements into another crystal's structure, and relaxing or resizing it with learned potentials", "slab": {"atoms": 42, "thickness_A": 18.9, "surface_cell": {"a": 7.74, "b": 7.74, "gamma": 109.3}}}, "values": {"mean_surface_energy_J_per_m2": null, "ionisation_energy_eV": null, "electron_affinity_eV": null}, "ground_state": {"method": "r²SCAN+rVV10", "program": "dft", "energy_above_hull_meV_per_atom": 0, "magnetic_order": "none"}, "notes_on_the_results": {"notes": ["As cut, the slab has an electric field inside, from a polar cut or from charge that passes between its sides, and it wasn't relaxed. Another termination of this face needn't have one. Such a field tilts a slab's levels, and makes its energy depend on its thickness. So its figures are unreliable, and none is given as a value."], "on_the_method": {"known_error": "None applies, since it gives no value."}}, "run_times": {"this_property": ["The learned potential PET-OMat, first guess at the structure, which DFT may not use (14 atoms): 8 s on 4 vCPUs (AMD EPYC).", "The learned potential PET-OMat, screening and relaxations of candidate slabs, 4 runs (at most 128 atoms): from 41 s (1 face) to 4.6 min (12 faces) on 16 vCPUs (AMD EPYC), summing to 7.6 min.", "r²SCAN+rVV10 single point, 28 runs: from 15 s (14 atoms, 66 k-points) to 12 min (112 atoms, 21 k-points, cell with vacuum) on 16 vCPUs, summing to 71 min.", "r²SCAN+rVV10 single point, 5 runs: from 13 s (14 atoms, 54 k-points) to 62 s (28 atoms, 24 k-points) on 4 vCPUs (Intel Xeon), summing to 2.7 min.", "r²SCAN+rVV10 relaxation in a fixed cell, 8 runs (cell with vacuum): from 27 s (28 atoms, 9 k-points, 4 steps) to 4.0 min (84 atoms, 6 k-points, 6 steps) on 16 vCPUs (Intel Xeon), summing to 15 min.", "r²SCAN+rVV10 single point with band energies, 4 runs (cell with vacuum): from 2.1 min (42 atoms, 9 k-points, bands at 20 k-points) to 7.6 min (84 atoms, 8 k-points, bands at 17 k-points) on 16 vCPUs (Intel Xeon), summing to 21 min.", "r²SCAN+rVV10 single point with band energies (14 atoms, 3×3×3 k-mesh, bands at 1 k-point): 12 s on 4 vCPUs (Intel Xeon).", "HSE06 single point with band energies (14 atoms, 3×3×3 k-mesh, bands at 1 k-point): 32 s on 16 vCPUs (Intel Xeon).", "HSE06 single point, 3 runs (cell with vacuum): from 56 s (28 atoms, 4 k-points) to 2.8 min (56 atoms, 2 k-points) on 16 vCPUs (Intel Xeon), summing to 5.3 min.", "Together these used 32 vCPU-hours.", "These runs were for 7 cuts of its faces together."]}}